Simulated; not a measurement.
{"formula": "Fr2LiSbAt6", "space_group": "Fm-3m", "property": "electric field gradients and quadrupole couplings", "method": {"name": "r²SCAN+rVV10", "program": "dft", "known_error": "In our tests on 74 crystals, 83 quadrupole couplings of various elements lay typically 10% from the measured ones, and within 25% four times in five, though small ones can be far off."}, "notes": ["The gradients are for atoms at rest. Vzz is the tensor's principal value of largest size.", "Spin–orbit coupling is left out, which can move the gradients at and beside Sb and At. In our tests it moved some heavy elements' by next to nothing, and Bi's in Bi₂Se₃ by over half.", "We haven't compared a gradient at At with measurement, so the known error doesn't cover it.", "The remaining notes are on the crystal's structure and ground state.", "Nearly all the compounds of At and Fr from which the hull is built are copies of like elements' compounds, so a missing competing phase is likelier than usual.", "Spin–orbit coupling, left out unless a result names it, is strong in At. In our r²SCAN tests it raised four astatides' formation energies by 0.2 eV per At atom, lowered KAtF₄'s by as much, and narrowed the astatides' gaps by up to 0.9 eV.", "The gap in r²SCAN+rVV10 is typically 20 to 30% too narrow, by our tests.", "With spin–orbit coupling a gap in r²SCAN+rVV10 is usually too narrow, so it needn't be nearer the real one than the gap without."], "values": {"sites": {"Fr": {"Vzz_1e21_V_per_m2": 0.0}, "Li": {"Vzz_1e21_V_per_m2": 0.0}, "Sb": {"Vzz_1e21_V_per_m2": 0.0}, "At": {"Vzz_1e21_V_per_m2": 98.5, "asymmetry": 0.0, "Vzz_axis": "along ⟨100⟩ (along its bonds to Li and Sb)"}}}, "structure": {"cell": {"a": 12.215}, "sites": [["Fr", "8c", 0.25, 0.25, 0.25], ["Li", "4a", 0, 0, 0], ["Sb", "4b", 0.5, 0.5, 0.5], ["At", "24e", 0.2472, 0, 0]], "relaxed_in": "r²SCAN+rVV10", "starting_structure": "a guess, made by putting other elements into another crystal's structure, with its cell estimated from like compounds, by learned potentials and a fit to DFT's volumes"}, "ground_state": {"method": "r²SCAN+rVV10", "program": "dft", "energy_above_hull_meV_per_atom": 35, "magnetic_order": "none"}, "notes_on_the_results": {"notes": ["Among the atoms of At, Vzz lies along 3 different directions.", "By Löwdin's projections, At's p orbital along the axis of Vzz holds 1.58 electrons, and the two across it 1.93 each on average. These counts move charge from anions to cations, so they compare only between sites with like neighbours, and to about 0.03 electron. In our tests such counts followed large changes of a gradient, but not always those of about 10%."]}, "run_times": {"this_property": ["r²SCAN+rVV10 single point with electric field gradients (10 atoms, 5×5×5 k-mesh): 31 s on 4 vCPUs (Intel Xeon).", "r²SCAN+rVV10 single point (10 atoms, 5×5×5 k-mesh): 44 s on 4 vCPUs (Intel Xeon).", "Together these used 5.0 vCPU-minutes."]}}